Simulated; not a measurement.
{"material": "P-43m Cu₃NbS₄(110) on Fd-3m La₂Hf₂O₇(110)", "family": "junctions of semiconductors and insulators", "design": {"substrate": "La2Hf2O7", "film": "Cu3NbS4", "fit": 1}, "method": "One abrupt interface between two stoichiometric slabs in vacuum, at 0 K, with the film strained to the substrate. Indices are on the axes of each space group's standard setting. Each crystal was relaxed beforehand in r²SCAN+rVV10 in VASP. The learned potential PET-MAD ranked its faces and endings, and with D3 chose the arrangement, and but for magnetic metals and some other magnets set the film's thinning and inner displacements and each slab's far face, which DFT holds as they are. r²SCAN+rVV10 in our DFT code (PAW, 480 eV, dipole correction) relaxed up to 6 Å on each side of the interface, and the same atoms of each slab alone, for up to three pairs of endings. The values are those of the pair with the highest work of separation less the cost of its two cuts, which is the potential's less what the bare slabs gain in DFT. That pair's bare film is then compared, by its shape, with a table, made once beforehand, of the substrates that this library's calculations relaxed for the same cut of its face. Here the most like of them lies clearly above the lowest in a cell that tiles this one, of those with no more paired anions. So the film is also started from that lowest slab, strained to fit, and relaxed and run in the same way as the search's. It ends 0.23 J/m² lower, so the work of separation, the film's bare levels and the dipole are that film's. The field that carries the film's band edges to the interface in the joined cell is still fitted with the search's own film. Band edges are those of the unstrained bulk crystals in HSE06, plus any spin–orbit shift, lined up by the atoms' potentials in each slab's middle, and followed to the interface along any field there. The spin–orbit shifts of La₂Hf₂O₇ and Cu₃NbS₄ are from r²SCAN in VASP.", "check_against_measurements": {"summary": "The valence offsets were compared with published measurements on 103 pairs, whatever face was measured, and the conduction offsets on 40, many of them derived from measured gaps. They were 0.91 and 0.93 eV off (root mean square). Half of the valence offsets were within 0.38 eV, but 19 missed by over 1 eV, and the worst by 3.9 eV. Sorted afterwards, those with a face that is said to be made neutral by a partly filled plane, or with a warning of a field, did no better than predicting no change, and those with a gap of over 6 eV were about 1.2 eV off. The work and the dipole are unchecked. About a fifth of the library was added after this comparison: most of its magnets, ordered alloys and semimetals, every crystal of over 24 atoms, and those with Pr, Nd or a noble gas.", "properties": {"valence offset": {"bar": "missed, with a mean error in a change of 0.92 eV, against a bar of 0.35 and 1.76 for predicting no change", "least_change_taken_as_resolved": "0.95 eV"}, "conduction offset": {"bar": "missed, with a mean error in a change of 0.70 eV, against a bar of 0.35 and 1.42 for predicting no change", "least_change_taken_as_resolved": "0.95 eV"}}}, "known_limit": "Our DFT code often warns that a k-mesh, which is shifted off Γ, lacks the crystal's symmetry. For 107 bulk crystals with that warning, the HSE06 gaps were within 0.1 eV of VASP's. Its effect on the slabs is untested.", "warnings": ["Nothing tests how far the two crystals would react in time, or whether this interface could be grown. Other faces, endings or oxygen contents can give very different values."], "caution": "Some of these results are doubtful; see the notes after them.", "substrate": {"formula": "La2Hf2O7", "space_group": "Fd-3m", "lattice_lengths_A": [10.736, 10.736, 10.736], "face": "(110)", "cells_in_the_ending": 1, "outer_planes_before_relaxing": "O₂, LaHf at 0.3 Å, O₂ at 0.7 Å, La₂Hf₂O₆ at 2.2 Å (the cut goes through a plane of O₄, and leaves it partly filled, with O₂)", "on_the_relaxed_bare_face": "each element's outermost atom lies at a depth of 0.0 Å for O, 0.2 Å for La and 0.3 Å for Hf", "hse06_gap_eV": 5.9, "r2scan_rvv10_gap_without_spin_orbit_coupling_eV": 4.76, "spin_orbit_coupling_included": true, "bare_ionisation_energy_eV": 6.66, "bare_electron_affinity_eV": 0.76}, "film": {"formula": "Cu3NbS4", "space_group": "P-43m", "lattice_lengths_A": [5.448, 5.448, 5.448], "face": "(110)", "cells_in_the_ending": 1, "outer_planes_before_relaxing": "CuS, CuNbS₂ at 1.9 Å (the cut goes through a plane of Cu₂S₂, and leaves it partly filled, with CuS)", "on_the_relaxed_bare_face": "each element's outermost atom lies at a depth of 0.0 Å for S, 1.7 Å for Nb and 1.9 Å for Cu", "note": "The lattice lengths are the unstrained crystal's, and the bare levels the strained film's.", "hse06_gap_eV": 2.58, "r2scan_rvv10_gap_without_spin_orbit_coupling_eV": 1.81, "spin_orbit_coupling_included": true, "bare_ionisation_energy_eV": 7.54, "bare_electron_affinity_eV": 4.96}, "fit": "2 cells of Cu₃NbS₄(110) on 1 of La₂Hf₂O₇(110), with [1-10] along [1-10], in 81.5 Å² and 190 atoms; the film is strained by −1.5% and −1.5% in the plane and +1.1% along its normal", "values": {"valence_offset_eV": 2.23, "conduction_offset_eV": -1.1, "work_of_separation_J_per_m2": 0.51, "shortest_distance_across_A": 1.91, "interface_dipole_eV": 3.1, "alignment": "straddling (type I), with the lower conduction edge in Cu₃NbS₄ and the higher valence edge in Cu₃NbS₄"}, "standard_errors": {}, "definitions": {"valence_offset_eV": "The film's valence edge less the substrate's.", "conduction_offset_eV": "The film's conduction edge less the substrate's.", "work_of_separation_J_per_m2": "The energy to part the interface into two relaxed slabs, with the film still strained.", "shortest_distance_across_A": "The shortest distance between an atom of the substrate and one of the film.", "interface_dipole_eV": "How far joining raises the film's levels against the substrate's, from where a common vacuum level puts them."}, "search": ["the learned potential PET-MAD, with D3's dispersion, relaxed 32 placings, and has a work of separation of 0.76 J/m² for this one, against its own bare slabs", "La₂Hf₂O₇ ends, before relaxing and in one cell of its face, in O₂, LaHf at 0.3 Å, O₂ at 0.7 Å, La₂Hf₂O₆ at 2.2 Å (the cut goes through a plane of O₄, and leaves it partly filled, with O₂)", "Cu₃NbS₄ ends, before relaxing and in one cell of its face, in CuS, CuNbS₂ at 1.9 Å (the cut goes through a plane of Cu₂S₂, and leaves it partly filled, with CuS)"], "other_endings": [], "bonding": "shortest distance across 1.91 Å (Cu–O, the film's atom first); contacts within 1.17 times their covalent radii and 0.7 Å of both atoms' shortest: Cu–O 2.5 per nm² at 1.91–1.94 Å, S–Hf 1.2 per nm² at 2.72 Å, S–La 1.2 per nm² at 3.19 Å", "structure": {"cell_A": [[7.592, 0.0, 0.0], [0.0, 10.736, 0.0], [0.0, 0.0, 53.76]], "symbols": "O O La Hf O O La La Hf Hf O O O O O O O O O O La La Hf Hf O O O O La La Hf Hf O O O O O O O O O O La La Hf Hf O O O O La La Hf Hf O O O O O O O O O O La La Hf Hf O O O O La La Hf Hf O O O O O O O O O O La La Hf Hf O O O O La La Hf Hf O O O O O O O O La Hf O O Cu S Cu Nb S S S Cu Cu S Cu Nb S S S Cu Cu S Cu Nb S S S Cu Cu S Cu Nb S S S Cu Cu S Cu Nb S S S Cu Cu S Cu Nb S S S Cu Cu S Cu Nb S S S Cu Cu S Cu Nb S S S Cu Cu S Cu Nb S S S Cu Cu S Cu Nb S S S Cu", "substrate_atoms": 110, "positions_from_the_learned_potential_A": [[5.9, 8.11, 6.79], [1.69, 8.11, 6.79], [3.79, 9.57, 7.0], [7.59, 9.23, 7.13], [1.48, 0.01, 7.35], [6.12, 0.01, 7.35], [1.92, 6.7, 8.76], [5.67, 6.7, 8.76], [1.8, 1.2, 8.95], [5.79, 1.2, 8.95], [3.79, 8.3, 8.82], [0.0, 5.51, 8.9], [0.0, 2.12, 8.88], [3.8, 0.72, 8.63], [0.0, 8.55, 8.94], [3.8, 5.18, 8.87], [1.58, 10.7, 10.45], [2.26, 2.7, 10.31], [5.34, 2.7, 10.31], [6.01, 10.7, 10.45], [7.59, 4.04, 10.61], [3.8, 9.26, 10.86], [7.59, 9.32, 10.84], [3.79, 4.1, 10.64], [6.01, 8.07, 11.13], [5.35, 5.36, 11.14], [2.24, 5.36, 11.14], [1.58, 8.07, 11.13], [5.69, 1.34, 12.66], [1.9, 1.34, 12.66], [5.69, 6.71, 12.66], [1.9, 6.71, 12.66], [7.59, 2.68, 12.66], [3.8, 10.74, 12.66], [3.8, 7.57, 12.66], [0.0, 5.85, 12.66], [3.8, 3.16, 12.66], [0.0, 10.26, 12.66], [5.35, 5.37, 14.22], [6.03, 8.05, 14.22], [1.56, 8.05, 14.22], [2.24, 5.37, 14.22], [3.8, 9.39, 14.56], [0.0, 4.03, 14.56], [3.8, 4.03, 14.56], [0.0, 9.39, 14.56], [2.24, 2.68, 14.9], [1.56, 10.74, 14.9], [6.03, 10.74, 14.9], [5.35, 2.68, 14.9], [1.9, 6.71, 16.46], [5.69, 6.71, 16.46], [1.9, 1.34, 16.46], [5.69, 1.34, 16.46], [3.8, 8.05, 16.46], [0.0, 5.37, 16.46], [0.0, 2.2, 16.46], [3.8, 0.48, 16.46], [0.0, 8.53, 16.46], [3.8, 4.89, 16.46], [1.56, 0.0, 18.01], [2.24, 2.68, 18.01], [5.35, 2.68, 18.01], [6.03, 0.0, 18.01], [0.0, 4.03, 18.35], [3.8, 9.39, 18.35], [0.0, 9.39, 18.35], [3.8, 4.03, 18.35], [6.03, 8.05, 18.69], [5.35, 5.37, 18.69], [2.24, 5.37, 18.69], [1.56, 8.05, 18.69], [5.64, 1.44, 20.22], [1.91, 1.4, 20.24], [5.71, 6.66, 20.25], [1.89, 6.67, 20.24], [0.0, 2.7, 20.28], [3.77, 0.01, 20.24], [3.8, 7.56, 20.25], [0.0, 5.86, 20.21], [3.76, 3.18, 20.28], [0.06, 10.25, 20.26], [5.36, 5.35, 21.77], [6.04, 8.04, 21.81], [1.57, 8.07, 21.76], [2.23, 5.35, 21.78], [3.81, 9.22, 22.03], [7.59, 4.03, 22.32], [3.79, 4.11, 22.29], [7.59, 9.34, 22.09], [2.25, 2.71, 22.66], [1.59, 10.69, 22.59], [5.93, 10.73, 22.33], [5.35, 2.72, 22.49], [1.95, 6.72, 24.1], [5.7, 6.66, 24.18], [1.8, 1.25, 24.03], [5.73, 1.22, 23.85], [3.83, 8.29, 24.11], [0.04, 5.51, 23.98], [7.54, 2.13, 24.05], [3.78, 0.89, 24.45], [0.11, 8.5, 23.99], [3.81, 5.17, 24.04], [1.4, 0.16, 25.79], [6.14, 10.52, 25.14], [4.03, 9.54, 26.02], [7.58, 9.22, 25.83], [5.93, 8.07, 26.09], [1.76, 8.1, 26.16], [1.27, 1.11, 46.51], [7.06, 10.66, 46.97], [6.81, 4.03, 45.05], [6.72, 1.34, 45.13], [1.09, 2.67, 44.95], [4.9, 2.71, 45.06], [6.68, 0.05, 43.21], [4.82, 1.42, 43.15], [0.99, 1.32, 43.08], [2.93, 0.02, 43.06], [2.93, 4.03, 41.17], [2.94, 1.34, 41.17], [4.82, 2.67, 41.17], [1.05, 2.67, 41.17], [2.94, 0.02, 39.27], [1.04, 1.37, 39.22], [4.84, 1.36, 39.22], [6.74, 0.02, 39.17], [6.73, 4.03, 37.28], [6.73, 1.34, 37.27], [1.03, 2.67, 37.27], [4.84, 2.67, 37.28], [6.74, 0.02, 35.37], [4.84, 1.37, 35.33], [1.04, 1.36, 35.33], [2.94, 0.02, 35.28], [2.93, 4.03, 33.38], [2.94, 1.34, 33.38], [4.82, 2.67, 33.38], [1.05, 2.67, 33.38], [2.98, 0.02, 31.48], [1.1, 1.34, 31.37], [4.85, 1.46, 31.46], [6.73, 0.11, 31.52], [7.04, 3.97, 29.36], [6.68, 1.3, 29.53], [1.15, 2.37, 29.21], [5.0, 2.8, 29.6], [6.37, 10.5, 27.89], [0.85, 0.98, 27.45], [1.27, 6.48, 46.51], [7.06, 5.29, 46.97], [6.81, 9.39, 45.05], [6.72, 6.71, 45.13], [1.09, 8.03, 44.95], [4.9, 8.08, 45.06], [6.68, 5.41, 43.21], [4.82, 6.79, 43.15], [0.99, 6.69, 43.08], [2.93, 5.39, 43.06], [2.93, 9.39, 41.17], [2.94, 6.71, 41.17], [4.82, 8.04, 41.17], [1.05, 8.04, 41.17], [2.94, 5.39, 39.27], [1.04, 6.74, 39.22], [4.84, 6.73, 39.22], [6.74, 5.39, 39.17], [6.73, 9.39, 37.28], [6.73, 6.71, 37.27], [1.03, 8.04, 37.27], [4.84, 8.04, 37.28], [6.74, 5.39, 35.37], [4.84, 6.74, 35.33], [1.04, 6.73, 35.33], [2.94, 5.39, 35.28], [2.93, 9.39, 33.38], [2.94, 6.71, 33.38], [4.82, 8.04, 33.38], [1.05, 8.04, 33.38], [2.91, 5.37, 31.5], [0.99, 6.72, 31.45], [4.86, 6.65, 31.44], [6.78, 5.32, 31.28], [6.5, 9.32, 29.87], [6.71, 6.65, 29.38], [0.91, 8.12, 29.62], [4.76, 7.88, 29.5], [7.16, 5.33, 27.51], [1.01, 7.06, 27.57]], "relaxed_positions_A": [[5.9, 8.11, 6.79], [1.69, 8.11, 6.79], [3.79, 9.57, 7.0], [7.59, 9.23, 7.13], [1.48, 0.01, 7.35], [6.12, 0.01, 7.35], [1.92, 6.7, 8.76], [5.67, 6.7, 8.76], [1.8, 1.2, 8.95], [5.79, 1.2, 8.95], [3.79, 8.3, 8.82], [0.0, 5.51, 8.9], [0.0, 2.12, 8.88], [3.8, 0.72, 8.63], [0.0, 8.55, 8.94], [3.8, 5.18, 8.87], [1.58, 10.7, 10.45], [2.26, 2.7, 10.31], [5.34, 2.7, 10.31], [6.01, 10.7, 10.45], [7.59, 4.04, 10.61], [3.8, 9.26, 10.86], [7.59, 9.32, 10.84], [3.79, 4.1, 10.64], [6.01, 8.07, 11.13], [5.35, 5.36, 11.14], [2.24, 5.36, 11.14], [1.58, 8.07, 11.13], [5.69, 1.34, 12.66], [1.9, 1.34, 12.66], [5.69, 6.71, 12.66], [1.9, 6.71, 12.66], [7.59, 2.68, 12.66], [3.8, 10.74, 12.66], [3.8, 7.57, 12.66], [0.0, 5.85, 12.66], [3.8, 3.16, 12.66], [0.0, 10.26, 12.66], [5.35, 5.37, 14.22], [6.03, 8.05, 14.22], [1.56, 8.05, 14.22], [2.24, 5.37, 14.22], [3.8, 9.39, 14.56], [0.0, 4.03, 14.56], [3.8, 4.03, 14.56], [0.0, 9.39, 14.56], [2.24, 2.68, 14.9], [1.56, 10.74, 14.9], [6.03, 10.74, 14.9], [5.35, 2.68, 14.9], [1.9, 6.71, 16.46], [5.69, 6.71, 16.46], [1.9, 1.34, 16.46], [5.69, 1.34, 16.46], [3.8, 8.05, 16.46], [0.0, 5.37, 16.46], [0.0, 2.2, 16.46], [3.8, 0.48, 16.46], [0.0, 8.53, 16.46], [3.8, 4.89, 16.46], [1.56, 0.0, 18.01], [2.24, 2.68, 18.01], [5.35, 2.68, 18.01], [6.03, 0.0, 18.01], [0.0, 4.03, 18.35], [3.8, 9.39, 18.35], [0.0, 9.39, 18.35], [3.8, 4.03, 18.35], [6.03, 8.05, 18.69], [5.35, 5.37, 18.69], [2.24, 5.37, 18.69], [1.56, 8.05, 18.69], [5.65, 1.42, 20.23], [1.91, 1.41, 20.24], [5.71, 6.67, 20.25], [1.89, 6.67, 20.24], [0.0, 2.71, 20.29], [3.78, 0.01, 20.25], [3.8, 7.57, 20.26], [0.0, 5.87, 20.21], [3.76, 3.18, 20.28], [0.05, 10.27, 20.26], [5.36, 5.35, 21.78], [6.04, 8.04, 21.81], [1.56, 8.06, 21.76], [2.23, 5.35, 21.78], [3.81, 9.24, 22.05], [7.59, 4.02, 22.33], [3.79, 4.11, 22.29], [7.59, 9.33, 22.08], [2.25, 2.7, 22.67], [1.59, 10.69, 22.58], [5.94, 10.72, 22.36], [5.34, 2.71, 22.49], [1.95, 6.71, 24.11], [5.69, 6.68, 24.17], [1.8, 1.25, 24.03], [5.73, 1.23, 23.86], [3.82, 8.3, 24.13], [0.03, 5.51, 23.99], [7.55, 2.12, 24.05], [3.78, 0.85, 24.43], [0.1, 8.53, 23.99], [3.81, 5.17, 24.05], [1.41, 0.16, 25.8], [6.14, 10.55, 25.18], [4.02, 9.56, 26.02], [7.58, 9.22, 25.82], [5.92, 8.08, 26.09], [1.75, 8.08, 26.18], [1.25, 1.1, 46.55], [7.04, 10.66, 47.01], [6.79, 4.02, 45.08], [6.7, 1.34, 45.17], [1.08, 2.66, 44.98], [4.88, 2.71, 45.1], [6.67, 0.04, 43.24], [4.8, 1.42, 43.18], [0.97, 1.32, 43.11], [2.91, 0.01, 43.1], [2.91, 4.02, 41.21], [2.92, 1.33, 41.2], [4.8, 2.66, 41.2], [1.03, 2.67, 41.21], [2.92, 0.02, 39.3], [1.02, 1.36, 39.26], [4.82, 1.36, 39.25], [6.72, 0.02, 39.21], [6.71, 4.02, 37.31], [6.71, 1.33, 37.31], [1.01, 2.66, 37.31], [4.82, 2.67, 37.31], [6.72, 0.02, 35.41], [4.82, 1.36, 35.36], [1.02, 1.36, 35.36], [2.92, 0.02, 35.31], [2.91, 4.02, 33.42], [2.92, 1.33, 33.41], [4.8, 2.66, 33.41], [1.03, 2.67, 33.42], [2.96, 0.02, 31.51], [1.07, 1.33, 31.4], [4.82, 1.46, 31.49], [6.7, 0.11, 31.57], [7.0, 3.96, 29.35], [6.65, 1.3, 29.56], [1.11, 2.36, 29.23], [4.94, 2.78, 29.59], [6.4, 10.48, 27.92], [0.81, 0.96, 27.47], [1.25, 6.47, 46.55], [7.04, 5.29, 47.01], [6.79, 9.39, 45.08], [6.7, 6.7, 45.17], [1.08, 8.03, 44.98], [4.88, 8.07, 45.1], [6.67, 5.41, 43.24], [4.8, 6.79, 43.18], [0.97, 6.69, 43.11], [2.91, 5.38, 43.1], [2.91, 9.39, 41.21], [2.92, 6.7, 41.2], [4.8, 8.03, 41.2], [1.03, 8.04, 41.21], [2.92, 5.38, 39.3], [1.02, 6.73, 39.26], [4.82, 6.73, 39.25], [6.72, 5.38, 39.21], [6.71, 9.39, 37.31], [6.71, 6.7, 37.31], [1.01, 8.03, 37.31], [4.82, 8.04, 37.31], [6.72, 5.38, 35.41], [4.82, 6.73, 35.36], [1.02, 6.73, 35.36], [2.92, 5.38, 35.31], [2.91, 9.39, 33.42], [2.92, 6.7, 33.41], [4.8, 8.03, 33.41], [1.03, 8.04, 33.42], [2.91, 5.36, 31.53], [0.98, 6.71, 31.48], [4.86, 6.62, 31.49], [6.77, 5.3, 31.32], [6.54, 9.32, 29.91], [6.71, 6.65, 29.43], [0.93, 8.1, 29.65], [4.77, 7.91, 29.59], [7.12, 5.37, 27.53], [1.01, 7.06, 27.61]], "largest_force_eV_per_A": 0.013}, "notes_on_the_results": {"warnings": ["La₂Hf₂O₇'s bare levels, and so the dipole, are those of its partly filled plane, and may be far from a real surface's. So may the line-up, where the crystals hardly bond.", "Cu₃NbS₄'s bare levels, and so the dipole, are those of its partly filled plane, and may be far from a real surface's. So may the line-up, where the crystals hardly bond.", "Alone, the slab of Cu₃NbS₄ has rearranged, moving an atom of Cu by 4.0 Å. Its bare levels are that slab's, and the work is measured against it.", "The joined cell is the search's own, and wasn't started again from the lower bare film, so it may not be the lowest. A lower one would have a higher work, and could have another line-up and dipole.", "The comparison with measurements had each search's own bare slabs and joined cell, so it doesn't test a work that is found this way."]}, "run_times": ["structure search with the learned potential PET-MAD and D3 (190 atoms): 621 s on 16 vCPUs (AMD EPYC).", "r²SCAN+rVV10 potentials and edges of a bulk crystal in our DFT code, 2 runs (8 to 22 atoms): 8 to 9 s each on 16 vCPUs (AMD EPYC, Intel Xeon).", "HSE06 band edges of a bulk crystal in our DFT code (22 atoms): 20 s on 60 vCPUs (AMD EPYC).", "HSE06 band edges of a bulk crystal in our DFT code (8 atoms): 28 s on 16 vCPUs (AMD EPYC).", "r²SCAN+rVV10 relaxation of a slab in our DFT code, 3 runs (80 to 190 atoms): 79 to 1,571 s each on 16 vCPUs (AMD EPYC).", "r²SCAN+rVV10 single point of a slab in our DFT code, 3 runs (80 to 190 atoms): 35 to 398 s each on 16 vCPUs (AMD EPYC).", "r²SCAN+rVV10 relaxation of the film that starts from the table's slab in our DFT code (80 atoms): 111 s on 16 vCPUs (Intel Xeon).", "r²SCAN+rVV10 single point of the film that starts from the table's slab in our DFT code (80 atoms): 85 s on 16 vCPUs (Intel Xeon).", "HSE06 band edges of La₂Hf₂O₇, at listed points and over the zone, in our DFT code (22 atoms): 41 s on 16 vCPUs (AMD EPYC).", "HSE06 band edges of Cu₃NbS₄, at listed points and over the zone, in our DFT code (8 atoms): 17 s on 16 vCPUs (AMD EPYC)."]}